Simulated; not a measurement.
{"property": "how strain changes a point defect's energies", "host": "bixbyite In2O3", "formula": "In2O3", "defect": "Ga on a site of In", "symbol": "Ga_In", "method": "Plane-wave PAW DFT, in a supercell of 160 sites with one k-point away from Γ, Gaussian smearing of 0.01 eV and no symmetry, at 0 K and without vibrations, dispersion or spin–orbit coupling. Each charge starts from its own lowest site, structure and spin, which a search of many sites, rebonded shapes and random moves had found in r²SCAN and HSE06, without strain and with an older build. HSE06 relaxed the atoms to 0.005 eV/Å without strain, and to 0.01 at each strain of the series. DD-r²SCAN, r²SCAN and HSEsol each moved the atoms again, without strain. Each method has its own lattice and elastic constants, and its cutoff's middle is 510 eV in HSE06, 570 eV in DD-r²SCAN, 570 eV in r²SCAN and 570 eV in HSEsol. DD-r²SCAN is a dielectric-dependent global hybrid on r²SCAN, whose 23.2% of exact exchange is the inverse of r²SCAN's optical permittivity. Each relaxed cell was searched for lower electronic states, with an open shell's net spin held. A strained one starts from the unstrained structure and magnetic order, so another form may come lower under strain. Dipoles come from the stress less the perfect supercell's, averaged over the defect's own symmetry. Charged formation energies have Kumagai and Oba's correction, with r²SCAN's static permittivity and its slope in the strain. Their dipoles take the band edge's own slope, in place of the program's estimated offset.", "known_error": "Against measurements, and as a share of their mean size, HSE06 missed the volumes of 12 dopants in Si, Ge, GaAs and diamond by 20% on average, the pressure shifts of 16 levels in Si, Ge, GaAs and InP by 19%, and the traceless dipoles of 6 defects in Si and diamond by 26%, with every clear sign right. Most of those levels' shifts are largely the band's own. No other host was checked, and so no oxide or nitride.", "definitions": "Strain and stress are positive in tension. The conventional cell's a lies along x and its b in the plane of x and y, and tensors are listed as xx, yy, zz, yz, xz and xy. The elastic dipole is minus the formation energy's slope in the strain, with the atoms' chemical potentials fixed. The relaxation volume is that energy's slope in the pressure, where 1 Å³ is 6.24 meV/GPa. It's the crystal's change of volume at a fixed number of sites. An atom's listed neighbours are only its nearest, and may leave out bonds that are over about a tenth longer. A charged defect's values depend on where its electrons go, and have the Fermi level tied to the valence band's top unless they name the conduction band. Where a strain splits either edge, dipoles and slopes take its mean, while the series takes the highest valence state and the lowest conduction one. Under biaxial strain the crystal is a film on the named plane with a free face, and under uniaxial stress a bar along the named direction with free sides, both by linear elasticity. Slopes are for the printed orientation under each equivalent plane or direction. The series takes at each sign the one that lowers the energy most, as if the defect could turn. Each charge is oriented and turned by itself, so the difference of two charges' printed slopes needn't be a level's. The values hold only for the printed form and its copies under the host's symmetry. Any form on an unlike site or along an unlike bond wasn't strained, though it can lie close in energy and have slopes of the other sign.", "notes": ["All the methods share a supercell and k-point that needn't have the host's symmetry. Where an unpaired electron has nearly equal orbitals to choose from, that can pick one or turn the dipole.", "r²SCAN has no value for the charge +1, since a carrier spread over the supercell."], "host_crystal": {"space_group": "Ia-3", "a_b_c_Å": {"HSE06": [10.139, 10.139, 10.139], "DD-r²SCAN": [10.079, 10.079, 10.079], "r²SCAN": [10.157, 10.157, 10.157], "HSEsol": [10.058, 10.058, 10.058]}, "volume_per_atom_Å3": {"HSE06": 13.03, "DD-r²SCAN": 12.8, "r²SCAN": 13.1, "HSEsol": 12.72}, "bulk_modulus_GPa": {"HSE06": 171, "DD-r²SCAN": 186, "r²SCAN": 169, "HSEsol": 183}, "elastic_constants_in_HSE06_GPa": {"C11": 260, "C12": 127, "C44": 67}, "band_gap_eV": {"HSE06": 2.64, "DD-r²SCAN": 3.67, "r²SCAN": 1.67, "HSEsol": 2.68}, "gap_under_pressure_meV_per_GPa": {"HSE06": 37.1, "DD-r²SCAN": 35.6, "r²SCAN": 33.7, "HSEsol": 34.7}, "dipole_to_add_per_unit_charge_for_the_conduction_band_in_HSE06_eV": [6.3, 6.3, 6.3, 0.0, 0.0, 0.0]}, "states": [{"charge": 1, "net_spin_μB": 1, "structure_in_HSE06": {"point_group_within_0.04_Å": "1", "in_words": "One Ga has 6 O at 1.97 to 2.13 Å, and lies on a site of In, which in the perfect crystal has 6 neighbours at a mean 2.18 Å. The largest moments, in μB, are 0.70 on O.", "nearest_atoms_Å": ["Ga 0.00 0.00 0.00", "O -0.82 1.21 -1.31", "O -1.29 0.80 1.31", "O 1.38 -0.98 -1.11", "O -1.24 -1.41 -0.82", "O 1.35 1.24 0.91", "O 0.79 -1.29 1.50"]}, "Bader_charges_and_volumes_in_HSE06": "Ga +2.01 e and 7.6 Å³; the perfect host's In +1.97 e and 12.1 Å³; the perfect host's O -1.32 e and 13.6 Å³", "elastic_dipole_eV": {"HSE06": [-7.0, -4.4, -8.5, -0.8, 0.3, 0.3], "DD-r²SCAN": [-7.2, -4.9, -8.6, -0.8, 0.1, 0.2], "HSEsol": [-7.8, -4.9, -9.5, -0.8, 0.6, 0.3]}, "relaxation_volume_Å3": {"HSE06": -6.3, "DD-r²SCAN": -5.9, "HSEsol": -6.5}, "relaxation_volume_with_the_Fermi_level_at_the_conduction_band_Å3": {"HSE06": -0.3, "DD-r²SCAN": -0.3, "HSEsol": -0.9}, "slopes_of_the_formation_energy": {"meV_per_%_of_biaxial_strain": {"(0 0 1)": {"HSE06": 32, "DD-r²SCAN": 35, "HSEsol": 30}, "(0 1 0)": {"HSE06": 113, "DD-r²SCAN": 108, "HSEsol": 124}, "(1 0 0)": {"HSE06": 61, "DD-r²SCAN": 62, "HSEsol": 65}}, "meV_per_%_of_strain_under_uniaxial_stress": {"[1 1 0]": {"HSE06": 7, "DD-r²SCAN": 10, "HSEsol": 7}, "[1 -1 0]": {"HSE06": 14, "DD-r²SCAN": 14, "HSEsol": 14}, "[1 0 -1]": {"HSE06": 42, "DD-r²SCAN": 38, "HSEsol": 51}, "[1 0 1]": {"HSE06": 34, "DD-r²SCAN": 37, "HSEsol": 34}, "[0 1 -1]": {"HSE06": 10, "DD-r²SCAN": 11, "HSEsol": 11}, "[0 1 1]": {"HSE06": 31, "DD-r²SCAN": 31, "HSEsol": 33}}}}, {"charge": 0, "net_spin_μB": 0, "structure_in_HSE06": {"point_group_within_0.1_Å": "-3", "in_words": "One Ga has 6 O at 2.05 Å, and lies on a site of In, which in the perfect crystal has 6 neighbours at a mean 2.18 Å.", "nearest_atoms_Å": ["Ga 0.00 0.00 0.00", "O -1.29 -1.33 -0.87", "O 0.87 -1.29 1.33", "O -0.87 1.29 -1.33", "O -1.33 0.87 1.29", "O 1.29 1.33 0.87", "O 1.33 -0.87 -1.29"]}, "Bader_charges_and_volumes_in_HSE06": "Ga +2.01 e and 7.7 Å³", "elastic_dipole_eV": {"HSE06": [-8.9, -8.9, -8.9, -0.7, -0.7, 0.7], "DD-r²SCAN": [-9.7, -9.7, -9.7, -0.7, -0.7, 0.7], "r²SCAN": [-9.0, -9.0, -9.0, -0.6, -0.6, 0.6], "HSEsol": [-9.3, -9.3, -9.3, -0.7, -0.7, 0.7]}, "relaxation_volume_Å3": {"HSE06": -8.3, "DD-r²SCAN": -8.3, "r²SCAN": -8.5, "HSEsol": -8.1}, "slopes_of_the_formation_energy": {"meV_per_%_of_biaxial_strain": {"(0 0 1), (0 1 0), (1 0 0)": {"HSE06": 91, "DD-r²SCAN": 96, "r²SCAN": 90, "HSEsol": 92}}, "meV_per_%_of_strain_under_uniaxial_stress": {"[1 1 0], [1 0 -1], [0 1 -1]": {"HSE06": 22, "DD-r²SCAN": 24, "r²SCAN": 22, "HSEsol": 23}, "[1 -1 0], [1 0 1], [0 1 1]": {"HSE06": 40, "DD-r²SCAN": 42, "r²SCAN": 39, "HSEsol": 40}}}}], "levels": [{"transition": "(+1/0)", "above_the_valence_band_eV": {"HSE06": 0.23, "DD-r²SCAN": 0.71, "HSEsol": 0.15}, "growth_of_its_distance_from_the_valence_band_meV_per_GPa": {"HSE06": -13, "DD-r²SCAN": -15, "HSEsol": -10}, "growth_of_its_distance_from_the_conduction_band_meV_per_GPa": {"HSE06": 50, "DD-r²SCAN": 50, "HSEsol": 45}}], "agreement_of_the_methods": "Each of the defect's volumes and slopes has 3 to 4 methods. Of the 17 that aren't close to zero, they agree on every sign, and their range is a median 9% of the largest size. They agree on the order of the charges' volumes.", "series_in_HSE06": {"hydrostatic_pressure": {"volume_change_%": [-1.5, 0.0, 1.5], "pressure_GPa": [2.66, 0.0, -2.47], "band_gap_eV": [2.734, 2.637, 2.543], "charge_+1": {"change_in_formation_energy_meV": [-105, 0, 96], "the_same_at_the_conduction_band_meV": [-9, 0, 2], "mean_distance_from_Ga_to_its_6_nearest_O_Å": [2.027, 2.037, 2.048]}, "charge_0": {"change_in_formation_energy_meV": [-137, 0, 130], "mean_distance_from_Ga_to_its_6_nearest_O_Å": [2.036, 2.047, 2.059]}, "(+1/0)_above_the_valence_band_eV": [0.2, 0.231, 0.264]}, "biaxial_strain_on_(0 0 1)_unless_another_is_named": {"strain_%": [-2.0, -1.0, 0.0, 1.0, 2.0], "stress_GPa": [-5.54, -2.7, 0.0, 2.56, 4.99], "volume_change_per_unit_strain": 1.02, "band_gap_eV": [2.72, 2.685, 2.637, 2.558, 2.467], "rise_of_the_valence_top_beyond_its_mean_slope_meV": [38, 15, 0, 13, 33], "charge_+1": {"plane": ["(0 1 0)", "(0 1 0)", null, "(0 0 1)", "(0 0 1)"], "change_in_formation_energy_meV": [-223, -108, 0, 41, 83], "the_same_at_the_conduction_band_meV": [-140, -60, 0, -39, -87], "mean_distance_from_Ga_to_its_6_nearest_O_Å": [2.026, 2.031, 2.037, 2.043, 2.048]}, "charge_0": {"change_in_formation_energy_meV": [-185, -92, 0, 90, 177], "mean_distance_from_Ga_to_its_6_nearest_O_Å": [2.033, 2.04, 2.047, 2.055, 2.063]}, "(+1/0)_above_the_valence_band_eV": [0.269, 0.247, 0.231, 0.28, 0.325]}, "uniaxial_stress_along_[1 1 0]_unless_another_is_named": {"strain_%": [-1.0, 0.0, 1.0], "stress_GPa": [-1.81, 0.0, 1.74], "volume_change_per_unit_strain": 0.35, "band_gap_eV": [2.654, 2.637, 2.612], "rise_of_the_valence_top_beyond_its_mean_slope_meV": [5, 0, 3], "charge_+1": {"direction": ["[1 0 -1]", null, "[1 1 0]"], "change_in_formation_energy_meV": [-43, 0, 9], "the_same_at_the_conduction_band_meV": [-26, 0, -17], "mean_distance_from_Ga_to_its_6_nearest_O_Å": [2.036, 2.037, 2.039]}, "charge_0": {"direction": ["[1 -1 0]", null, "[1 1 0]"], "change_in_formation_energy_meV": [-41, 0, 21], "mean_distance_from_Ga_to_its_6_nearest_O_Å": [2.045, 2.047, 2.05]}, "(+1/0)_above_the_valence_band_eV": [0.233, 0.231, 0.243]}}, "run_times": ["HSE06 relaxation and search for lower states of the perfect supercell, in the DFT code (160 atoms): 33 s on one H200.", "HSE06 relaxation and search for lower states, in the DFT code, 2 runs (160 atoms): 30 to 41 s each on one H200.", "HSE06 relaxations and searches for lower states under strain of the perfect supercell, in the DFT code (160 atoms): 53 s on one H100.", "HSE06 relaxations and searches for lower states under strain of the perfect supercell, in the DFT code, 5 runs (160 atoms): 62 to 116 s each on one H200.", "HSE06 relaxations and searches for lower states under strain, in the DFT code, 2 runs (160 atoms): 15,312 to 15,343 s each on 16 vCPUs (AMD EPYC, AMD EPYC 9755).", "DD-r²SCAN relaxation and search for lower states of the perfect supercell, in the DFT code (160 atoms): 50 s on one H100.", "DD-r²SCAN relaxation and search for lower states, in the DFT code, 2 runs (160 atoms): 44 to 68 s each on one H100.", "r²SCAN relaxation and search for lower states of the perfect supercell, in the DFT code (160 atoms): 91 s on 16 vCPUs (AMD EPYC).", "r²SCAN relaxation and search for lower states, in the DFT code, 2 runs (160 atoms): 208 to 474 s each on 16 vCPUs (AMD EPYC 9755, Intel Xeon).", "HSEsol relaxation and search for lower states of the perfect supercell, in the DFT code (160 atoms): 105 s on one H200.", "HSEsol relaxation and search for lower states, in the DFT code, 2 runs (160 atoms): 46 to 64 s each on one H100."]}